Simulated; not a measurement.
{"material": "P6₃/mmc BaNiO₃(10-10) on R-3c Fe₂O₃(01-12)", "family": "junctions of semiconductors and insulators", "design": {"substrate": "Fe2O3", "film": "BaNiO3", "fit": 1}, "method": "One abrupt interface between two stoichiometric slabs in vacuum, at 0 K, with the film strained to the substrate. Indices are on the axes of each space group's standard setting. Each crystal was relaxed beforehand in r²SCAN+rVV10 in VASP. The learned potential PET-MAD ranked its faces and endings, and with D3 chose the arrangement, and but for magnetic metals and some other magnets set the film's thinning and inner displacements and each slab's far face, which DFT holds as they are. r²SCAN+rVV10 in our DFT code (PAW, 480 eV, dipole correction) relaxed up to 6 Å on each side of the interface, and the same atoms of each slab alone, for up to three pairs of endings. The values are those of the pair with the highest work of separation less the cost of its two cuts, which is the potential's less what the bare slabs gain in DFT. Band edges are those of the unstrained bulk crystals in HSE06, plus any spin–orbit shift from r²SCAN in VASP, lined up by the atoms' potentials in each slab's middle, and followed to the interface along any field there.", "check_against_measurements": {"summary": "The valence offsets were compared with published measurements on 103 pairs, whatever face was measured, and the conduction offsets on 40, many of them derived from measured gaps. They were 0.91 and 0.93 eV off (root mean square). Half of the valence offsets were within 0.38 eV, but 19 missed by over 1 eV, and the worst by 3.9 eV. Sorted afterwards, those with a face that is said to be made neutral by a partly filled plane, or with a warning of a field, did no better than predicting no change, and those with a gap of over 6 eV were about 1.2 eV off. The work and the dipole are unchecked. About a fifth of the library was added after this comparison: most of its magnets, ordered alloys and semimetals, every crystal of over 24 atoms, and those with Pr, Nd or a noble gas.", "properties": {"valence offset": {"bar": "missed, with a mean error in a change of 0.92 eV, against a bar of 0.35 and 1.76 for predicting no change", "least_change_taken_as_resolved": "0.95 eV"}, "conduction offset": {"bar": "missed, with a mean error in a change of 0.70 eV, against a bar of 0.35 and 1.42 for predicting no change", "least_change_taken_as_resolved": "0.95 eV"}}}, "known_limit": "Our DFT code often warns that a k-mesh, which is shifted off Γ, lacks the crystal's symmetry. For 107 bulk crystals with that warning, the HSE06 gaps were within 0.1 eV of VASP's. Its effect on the slabs is untested.", "warnings": ["HSE06 can miss a magnet's gap by over 1 eV. It makes those of iron(III)'s and chromium(III)'s oxides too wide, and those of manganese(II)'s compounds too narrow.", "Nothing tests how far the two crystals would react in time, or whether this interface could be grown. Other faces, endings or oxygen contents can give very different values."], "substrate": {"formula": "Fe2O3", "space_group": "R-3c", "lattice_lengths_A": [4.993, 4.993, 13.698], "face": "(01-12)", "cells_in_the_ending": 1, "outer_planes_before_relaxing": "O₂, Fe₂ at 0.4 Å, O₂ at 1.1 Å, Fe₂ at 1.9 Å", "on_the_relaxed_bare_face": "each element's outermost atom lies at a depth of 0.0 Å for O and 0.4 Å for Fe", "space_group_note": "The group is that without the spins. The cell was relaxed in a magnetic order of lower symmetry.", "hse06_gap_eV": 3.44, "r2scan_rvv10_gap_without_spin_orbit_coupling_eV": 1.54, "spin_orbit_coupling_included": false, "bare_ionisation_energy_eV": 6.96, "bare_electron_affinity_eV": 3.52}, "film": {"formula": "BaNiO3", "space_group": "P6_3/mmc", "lattice_lengths_A": [5.616, 5.616, 4.764], "face": "(10-10)", "cells_in_the_ending": 1, "outer_planes_before_relaxing": "BaO, O₂ at 0.9 Å, Ni₂ at 1.6 Å, O₂ at 2.3 Å", "on_the_relaxed_bare_face": "each element's outermost atom lies at a depth of 0.0 Å for Ba, 0.0 Å for O and 1.4 Å for Ni", "note": "The lattice lengths are the unstrained crystal's, and the bare levels the strained film's.", "hse06_gap_eV": 3.2, "r2scan_rvv10_gap_without_spin_orbit_coupling_eV": 1.62, "spin_orbit_coupling_included": true, "bare_ionisation_energy_eV": 5.21, "bare_electron_affinity_eV": 2.01}, "fit": "1 cell of BaNiO₃(10-10) on 1 of Fe₂O₃(01-12), with [0001] along [2-1-10], in 27.0 Å² and 110 atoms; the film is strained by +4.8% and −3.8% in the plane and +0.7% along its normal", "values": {"valence_offset_eV": -0.57, "conduction_offset_eV": -0.82, "work_of_separation_J_per_m2": 0.92, "shortest_distance_across_A": 2.04, "interface_dipole_eV": -2.32, "alignment": "staggered (type II), with the lower conduction edge in BaNiO₃ and the higher valence edge in Fe₂O₃"}, "standard_errors": {}, "definitions": {"valence_offset_eV": "The film's valence edge less the substrate's.", "conduction_offset_eV": "The film's conduction edge less the substrate's.", "work_of_separation_J_per_m2": "The energy to part the interface into two relaxed slabs, with the film still strained.", "shortest_distance_across_A": "The shortest distance between an atom of the substrate and one of the film.", "interface_dipole_eV": "How far joining raises the film's levels against the substrate's, from where a common vacuum level puts them."}, "search": ["the learned potential PET-MAD, with D3's dispersion, relaxed 32 placings, and has a work of separation of 0.95 J/m² for this one", "Fe₂O₃ ends, before relaxing and in one cell of its face, in O₂, Fe₂ at 0.4 Å, O₂ at 1.1 Å, Fe₂ at 1.9 Å", "BaNiO₃ ends, before relaxing and in one cell of its face, in BaO, O₂ at 0.9 Å, Ni₂ at 1.6 Å, O₂ at 2.3 Å", "the potential has no spin, and was given Ga in place of Fe"], "other_endings": [], "bonding": "shortest distance across 2.04 Å (O–Fe, the film's atom first); contacts within 1.17 times their covalent radii and 0.7 Å of both atoms' shortest: O–Fe 3.7 per nm² at 2.04 Å, Ba–O 7.4 per nm² at 2.55–3.08 Å", "magnetism": ["bulk Fe₂O₃ is antiferromagnetic, with 3.9 µB on Fe, which came lowest from 10 collinear starts in VASP's r²SCAN before it was relaxed, by 102 meV for each magnetic atom; longer and non-collinear orders weren't tried, and the real crystal's may differ", "in our DFT code's spheres, which differ from VASP's, its magnetic atoms nearest the interface have 3.5 to 3.6 µB on Fe, against 3.5 µB on Fe at the bare face; inside the slab they have 3.7 µB on Fe", "Fe₂O₃'s cells are counted as magnetic ones, and its slab's moments needn't cancel", "with spins started as in the bulk, the joined cell has 0.0 µB, and its parts 0.0"], "moments_of_the_structures_atoms_bohr_magnetons": [0.17, -0.17, 3.57, -3.57, 0.0, -0.0, 3.7, -3.7, 0.07, -0.07, 0.01, -0.01, 3.65, -3.65, 0.0, -0.01, 3.69, -3.69, 0.0, -0.0, 0.0, -0.0, 3.69, -3.69, -0.0, 0.0, 3.69, -3.69, 0.0, -0.0, 0.0, 0.0, 3.69, -3.69, 0.0, 0.0, 3.69, -3.69, 0.0, 0.0, -0.01, -0.0, 3.68, -3.68, -0.0, 0.0, 3.65, -3.62, 0.01, 0.01, 0.09, 0.01, 3.69, -3.68, -0.01, 0.05, 3.48, -3.59, 0.14, -0.13, 0.0, -0.0, -0.0, 0.0, 0.0, 0.0, 0.0, 0.0, -0.0, -0.0, -0.0, 0.0, 0.0, -0.0, 0.0, 0.0, -0.0, 0.0, 0.0, -0.0, 0.0, -0.0, 0.0, 0.0, 0.0, 0.0, 0.0, 0.0, 0.0, 0.0, -0.0, 0.0, -0.0, -0.0, -0.0, -0.0, -0.0, -0.0, 0.0, -0.0, 0.0, -0.04, 0.0, 0.0, -0.04, -0.02, -0.01, -0.0, -0.05, 0.01], "structure": {"cell_A": [[4.993, 0.0, 0.0], [0.0, 5.4, 0.0], [0.0, 0.0, 60.48]], "symbols": "O O Fe Fe O O Fe Fe O O O O Fe Fe O O Fe Fe O O O O Fe Fe O O Fe Fe O O O O Fe Fe O O Fe Fe O O O O Fe Fe O O Fe Fe O O O O Fe Fe O O Fe Fe O O Ba O O O Ni Ni O O O Ba Ba O O O Ni Ni O O O Ba Ba O O O Ni Ni O O O Ba Ba O O O Ni Ni O O O Ba Ba O O O Ni Ni O O O Ba", "substrate_atoms": 60, "positions_from_the_learned_potential_A": [[0.75, 4.18, 7.86], [1.75, 1.48, 7.86], [2.33, 3.27, 8.28], [0.17, 0.57, 8.28], [4.03, 2.06, 8.83], [3.46, 4.76, 8.83], [4.95, 3.57, 9.64], [2.54, 0.88, 9.64], [1.71, 2.82, 10.07], [0.79, 0.13, 10.07], [3.27, 1.04, 11.42], [4.22, 3.74, 11.42], [0.0, 0.26, 11.79], [2.49, 2.96, 11.79], [1.53, 4.46, 12.52], [0.96, 1.76, 12.52], [2.5, 0.54, 13.29], [0.0, 3.24, 13.29], [4.23, 5.17, 13.64], [3.26, 2.47, 13.64], [0.77, 3.36, 15.05], [1.73, 0.66, 15.05], [2.5, 2.6, 15.4], [4.99, 5.3, 15.4], [4.03, 1.37, 16.17], [3.46, 4.07, 16.17], [0.0, 2.85, 16.95], [2.5, 0.15, 16.95], [1.73, 2.08, 17.3], [0.77, 4.78, 17.3], [3.26, 0.27, 18.71], [4.23, 2.97, 18.71], [4.99, 4.9, 19.06], [2.5, 2.2, 19.06], [1.53, 3.68, 19.83], [0.96, 0.98, 19.83], [2.5, 5.16, 20.6], [0.0, 2.46, 20.6], [4.23, 4.39, 20.95], [3.26, 1.69, 20.95], [0.77, 2.58, 22.36], [1.73, 5.28, 22.36], [2.5, 1.81, 22.71], [4.99, 4.51, 22.71], [4.01, 0.61, 23.43], [3.48, 3.3, 23.43], [4.98, 2.07, 24.2], [2.49, 4.79, 24.17], [1.73, 1.33, 24.59], [0.77, 4.03, 24.56], [3.28, 4.91, 25.85], [4.25, 2.23, 25.93], [0.0, 4.13, 26.31], [2.49, 1.54, 26.35], [1.48, 2.98, 27.2], [0.93, 0.22, 27.23], [2.6, 4.53, 27.59], [4.86, 1.79, 27.96], [4.14, 3.61, 28.06], [3.23, 0.88, 28.05], [3.18, 4.52, 52.62], [3.19, 1.82, 52.58], [0.7, 3.06, 51.86], [0.7, 0.58, 51.86], [1.93, 1.82, 51.18], [4.45, 1.82, 51.18], [3.19, 0.59, 50.45], [3.19, 3.05, 50.45], [0.7, 1.82, 49.74], [0.68, 4.52, 49.47], [3.18, 1.82, 47.86], [3.18, 4.52, 47.65], [0.69, 0.34, 46.95], [0.69, 3.3, 46.95], [1.93, 4.52, 46.22], [4.43, 4.52, 46.23], [3.18, 3.3, 45.5], [3.18, 0.34, 45.5], [0.69, 4.52, 44.8], [0.69, 1.82, 44.59], [3.18, 4.52, 42.96], [3.18, 1.82, 42.75], [0.69, 3.04, 42.05], [0.69, 0.6, 42.05], [1.93, 1.82, 41.33], [4.43, 1.82, 41.33], [3.18, 0.6, 40.61], [3.18, 3.04, 40.6], [0.69, 1.82, 39.9], [0.69, 4.52, 39.69], [3.18, 1.82, 38.07], [3.18, 4.52, 37.86], [0.69, 0.34, 37.15], [0.69, 3.3, 37.16], [1.93, 4.52, 36.43], [4.43, 4.52, 36.43], [3.18, 3.3, 35.71], [3.18, 0.34, 35.71], [0.69, 4.52, 35.01], [0.52, 1.82, 34.78], [3.0, 4.52, 33.18], [2.67, 1.83, 32.89], [0.17, 3.03, 32.19], [0.16, 0.62, 32.22], [1.44, 1.81, 31.48], [3.9, 1.81, 31.45], [2.66, 0.55, 30.86], [2.66, 3.04, 30.8], [0.2, 1.79, 29.97], [0.43, 4.52, 30.06]], "relaxed_positions_A": [[0.75, 4.18, 7.86], [1.75, 1.48, 7.86], [2.33, 3.27, 8.28], [0.17, 0.57, 8.28], [4.03, 2.06, 8.83], [3.46, 4.76, 8.83], [4.95, 3.57, 9.64], [2.54, 0.88, 9.64], [1.71, 2.82, 10.07], [0.79, 0.13, 10.07], [3.27, 1.04, 11.42], [4.22, 3.74, 11.42], [0.0, 0.26, 11.79], [2.49, 2.96, 11.79], [1.53, 4.46, 12.52], [0.96, 1.76, 12.52], [2.5, 0.54, 13.29], [0.0, 3.24, 13.29], [4.23, 5.17, 13.64], [3.26, 2.47, 13.64], [0.77, 3.36, 15.05], [1.73, 0.66, 15.05], [2.5, 2.6, 15.4], [4.99, 5.3, 15.4], [4.03, 1.37, 16.17], [3.46, 4.07, 16.17], [0.0, 2.85, 16.95], [2.5, 0.15, 16.95], [1.73, 2.08, 17.3], [0.77, 4.78, 17.3], [3.26, 0.27, 18.71], [4.23, 2.97, 18.71], [4.99, 4.9, 19.06], [2.5, 2.2, 19.06], [1.53, 3.68, 19.83], [0.96, 0.98, 19.83], [2.5, 5.16, 20.6], [0.0, 2.46, 20.6], [4.23, 4.39, 20.95], [3.26, 1.69, 20.95], [0.77, 2.58, 22.36], [1.73, 5.28, 22.36], [2.5, 1.81, 22.71], [4.99, 4.51, 22.71], [4.03, 0.59, 23.46], [3.46, 3.29, 23.46], [4.98, 2.06, 24.26], [2.5, 4.78, 24.21], [1.72, 1.31, 24.64], [0.78, 4.01, 24.61], [3.3, 4.87, 25.9], [4.21, 2.18, 25.98], [0.06, 4.13, 26.36], [2.46, 1.53, 26.41], [1.5, 2.98, 27.25], [0.93, 0.24, 27.27], [2.64, 4.52, 27.66], [4.85, 1.77, 28.05], [4.13, 3.56, 28.14], [3.26, 0.82, 28.15], [3.21, 4.52, 52.62], [3.22, 1.82, 52.58], [0.73, 3.06, 51.87], [0.73, 0.57, 51.87], [1.97, 1.82, 51.19], [4.48, 1.82, 51.19], [3.23, 0.58, 50.46], [3.23, 3.05, 50.46], [0.73, 1.82, 49.75], [0.72, 4.52, 49.48], [3.22, 1.82, 47.87], [3.22, 4.52, 47.66], [0.72, 0.33, 46.96], [0.72, 3.3, 46.96], [1.97, 4.52, 46.23], [4.47, 4.52, 46.23], [3.22, 3.3, 45.51], [3.22, 0.33, 45.51], [0.72, 4.52, 44.81], [0.72, 1.82, 44.6], [3.22, 4.52, 42.97], [3.22, 1.82, 42.76], [0.72, 3.03, 42.06], [0.72, 0.6, 42.06], [1.97, 1.82, 41.34], [4.47, 1.82, 41.34], [3.22, 0.6, 40.61], [3.22, 3.03, 40.61], [0.72, 1.82, 39.91], [0.72, 4.52, 39.7], [3.22, 1.82, 38.08], [3.22, 4.52, 37.86], [0.72, 0.33, 37.16], [0.72, 3.3, 37.16], [1.97, 4.52, 36.44], [4.47, 4.52, 36.44], [3.22, 3.3, 35.72], [3.22, 0.33, 35.71], [0.72, 4.52, 35.01], [0.53, 1.82, 34.79], [3.0, 4.51, 33.2], [2.67, 1.83, 32.94], [0.16, 3.02, 32.23], [0.16, 0.61, 32.26], [1.44, 1.81, 31.53], [3.91, 1.81, 31.51], [2.66, 0.57, 30.91], [2.66, 3.02, 30.84], [0.19, 1.78, 30.06], [0.47, 4.51, 30.1]], "largest_force_eV_per_A": 0.033}, "run_times": ["structure search with the learned potential PET-MAD and D3 (110 atoms): 317 s on 16 vCPUs (AMD EPYC).", "r²SCAN+rVV10 potentials and edges of a bulk crystal in our DFT code, 2 runs (10 atoms): 5 to 8 s each on 16 vCPUs (AMD EPYC).", "HSE06 band edges of a bulk crystal in our DFT code, 2 runs (10 atoms): 9 to 16 s each on 16 vCPUs (AMD EPYC).", "r²SCAN+rVV10 relaxation of a slab in our DFT code, 3 runs (50 to 110 atoms): 118 to 1,685 s each on 16 vCPUs (Intel Xeon).", "r²SCAN+rVV10 single point of a slab in our DFT code, 3 runs (50 to 110 atoms): 39 to 353 s each on 16 vCPUs (AMD EPYC, Intel Xeon)."]}